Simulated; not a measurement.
{"series": "On Cu(111) with an adatom, one Cu atom takes one Me₂amd after another", "what_changes": "their number", "about": "These values are gathered from the members' own records, and the series may have further members that aren't given here. A pair of members is compared in the methods that have both. The methods disagree on it if two put it in opposite orders, each by more than any stated margin, and it's otherwise too close to tell if one is within that margin. Signs are counted likewise. A percentage is null where the mean size is within the margin. Agreement between methods doesn't show that they're right.", "quantities": [{"quantity": "the energy to take up the last ligand from its acid, in eV", "methods_and_checks": ["A model of a step in thermal atomic layer etching. Materials and reagents are varied systematically, so this pair needn't be a known or workable etch. Each value is the energy of its equation's right side less the left, so a large positive one is a very unfavourable step. What isn't in square brackets is a gas. Each gas is the one written molecule, though some would condense or form dimers, as those of Al and Ga do strongly. Plane-wave PAW DFT, with no zero-point terms. Learned potentials proposed the structures, r²SCAN+rVV10 converged them, and any other method is a single point on those. RPBE has no dispersion term, so can put a state that dispersion binds, as it does a large adsorbed molecule, far too high. This sort of step hasn't been checked against measurements on surfaces."], "members": [{"member": "1", "note": "[surface] + H(Me₂amd) → [Cu with 1 Me₂amd] + 0.5 H₂. Me₂amd is N,N'-dimethylacetamidinate.", "r²SCAN+rVV10": -1.2, "rev-vdW-DF2": -0.83, "RPBE": 0.51}, {"member": "2", "note": "[Cu with 1 Me₂amd] + H(Me₂amd) → [Cu with 2 Me₂amd] + 0.5 H₂. Me₂amd is N,N'-dimethylacetamidinate.", "r²SCAN+rVV10": -1.44, "rev-vdW-DF2": -1.13, "RPBE": 0.29}], "agreement": {"margin": 0.03, "all methods but RPBE": {"on_each_member's_sign": {"agree": 2, "disagree": 0}, "on_each_pair's_order": {"agree": 1, "disagree": 0}}, "all methods": {"on_each_member's_sign": {"agree": 0, "disagree": 2}, "on_each_pair's_order": {"agree": 1, "disagree": 0}}, "rev-vdW-DF2 against r²SCAN+rVV10": {"on_each_member's_sign": {"agree": 2, "disagree": 0}, "on_each_pair's_order": {"agree": 1, "disagree": 0}, "mean_difference": 0.34, "mean_absolute_difference_as_percent_of_the_mean_size": 25.8, "mean_absolute_difference_in_changes_between_members_as_percent_of_their_mean_size": 25.0}, "RPBE against r²SCAN+rVV10": {"on_each_member's_sign": {"agree": 0, "disagree": 2}, "on_each_pair's_order": {"agree": 1, "disagree": 0}, "mean_difference": 1.72, "mean_absolute_difference_as_percent_of_the_mean_size": 130.3, "mean_absolute_difference_in_changes_between_members_as_percent_of_their_mean_size": 8.3}}}, {"quantity": "the energy for the atom to leave with its ligands, in eV", "methods_and_checks": ["A model of a step in thermal atomic layer etching. Materials and reagents are varied systematically, so this pair needn't be a known or workable etch. Each value is the energy of its equation's right side less the left, so a large positive one is a very unfavourable step. What isn't in square brackets is a gas. Each gas is the one written molecule, though some would condense or form dimers, as those of Al and Ga do strongly. Plane-wave PAW DFT, with no zero-point terms. Learned potentials proposed the structures, r²SCAN+rVV10 converged them, and any other method is a single point on those. RPBE has no dispersion term, so can put a state that dispersion binds, as it does a large adsorbed molecule, far too high. This sort of step hasn't been checked against measurements on surfaces."], "members": [{"member": "1", "note": "[Cu with 1 Me₂amd] → [flat surface] + Cu(Me₂amd).", "r²SCAN+rVV10": 3.6, "rev-vdW-DF2": 2.96, "RPBE": 1.4}, {"member": "2", "note": "[Cu with 2 Me₂amd] → [flat surface] + Cu(Me₂amd)₂.", "r²SCAN+rVV10": 3.77, "rev-vdW-DF2": 3.27, "RPBE": 0.54}], "agreement": {"margin": 0.03, "all methods but RPBE": {"on_each_member's_sign": {"agree": 2, "disagree": 0}, "on_each_pair's_order": {"agree": 1, "disagree": 0}}, "all methods": {"on_each_member's_sign": {"agree": 2, "disagree": 0}, "on_each_pair's_order": {"agree": 0, "disagree": 1}}, "rev-vdW-DF2 against r²SCAN+rVV10": {"on_each_member's_sign": {"agree": 2, "disagree": 0}, "on_each_pair's_order": {"agree": 1, "disagree": 0}, "mean_difference": -0.57, "mean_absolute_difference_as_percent_of_the_mean_size": 15.5, "mean_absolute_difference_in_changes_between_members_as_percent_of_their_mean_size": 82.4}, "RPBE against r²SCAN+rVV10": {"on_each_member's_sign": {"agree": 2, "disagree": 0}, "on_each_pair's_order": {"agree": 0, "disagree": 1}, "mean_difference": -2.71, "mean_absolute_difference_as_percent_of_the_mean_size": 73.7, "mean_absolute_difference_in_changes_between_members_as_percent_of_their_mean_size": 605.9}}}, {"quantity": "the energy of the whole removal from this site, in eV", "methods_and_checks": ["A model of a step in thermal atomic layer etching. Materials and reagents are varied systematically, so this pair needn't be a known or workable etch. Each value is the energy of its equation's right side less the left, so a large positive one is a very unfavourable step. What isn't in square brackets is a gas. Each gas is the one written molecule, though some would condense or form dimers, as those of Al and Ga do strongly. Plane-wave PAW DFT, with no zero-point terms. Learned potentials proposed the structures, r²SCAN+rVV10 converged them, and any other method is a single point on those. RPBE has no dispersion term, so can put a state that dispersion binds, as it does a large adsorbed molecule, far too high. This sort of step hasn't been checked against measurements on surfaces."], "members": [{"member": "1", "note": "[surface] + H(Me₂amd) → [flat surface] + Cu(Me₂amd) + 0.5 H₂.", "r²SCAN+rVV10": 2.41, "rev-vdW-DF2": 2.13, "RPBE": 1.91}, {"member": "2", "note": "[surface] + 2 H(Me₂amd) → [flat surface] + Cu(Me₂amd)₂ + H₂.", "r²SCAN+rVV10": 1.13, "rev-vdW-DF2": 1.31, "RPBE": 1.34}], "agreement": {"margin": 0.03, "all methods but RPBE": {"on_each_member's_sign": {"agree": 2, "disagree": 0}, "on_each_pair's_order": {"agree": 1, "disagree": 0}}, "all methods": {"on_each_member's_sign": {"agree": 2, "disagree": 0}, "on_each_pair's_order": {"agree": 1, "disagree": 0}}, "rev-vdW-DF2 against r²SCAN+rVV10": {"on_each_member's_sign": {"agree": 2, "disagree": 0}, "on_each_pair's_order": {"agree": 1, "disagree": 0}, "mean_difference": -0.05, "mean_absolute_difference_as_percent_of_the_mean_size": 13.0, "mean_absolute_difference_in_changes_between_members_as_percent_of_their_mean_size": 35.9}, "RPBE against r²SCAN+rVV10": {"on_each_member's_sign": {"agree": 2, "disagree": 0}, "on_each_pair's_order": {"agree": 1, "disagree": 0}, "mean_difference": -0.145, "mean_absolute_difference_as_percent_of_the_mean_size": 20.1, "mean_absolute_difference_in_changes_between_members_as_percent_of_their_mean_size": 55.5}}}, {"quantity": "the energy of the whole removal from the bulk crystal, in eV", "methods_and_checks": ["A model of a step in thermal atomic layer etching. Materials and reagents are varied systematically, so this pair needn't be a known or workable etch. Each value is the energy of its equation's right side less the left, so a large positive one is a very unfavourable step. What isn't in square brackets is a gas. Each gas is the one written molecule, though some would condense or form dimers, as those of Al and Ga do strongly. Plane-wave PAW DFT, with no zero-point terms. Learned potentials proposed the structures, r²SCAN+rVV10 converged them, and any other method is a single point on those. RPBE has no dispersion term, so can put a state that dispersion binds, as it does a large adsorbed molecule, far too high. This sort of step hasn't been checked against measurements on surfaces."], "members": [{"member": "1", "note": "[Cu's share of the crystal] + H(Me₂amd) → Cu(Me₂amd) + 0.5 H₂.", "r²SCAN+rVV10": 3.38, "rev-vdW-DF2": 2.96, "RPBE": 2.63}, {"member": "2", "note": "[Cu's share of the crystal] + 2 H(Me₂amd) → Cu(Me₂amd)₂ + H₂.", "r²SCAN+rVV10": 2.1, "rev-vdW-DF2": 2.14, "RPBE": 2.05}], "agreement": {"margin": 0.03, "all methods but RPBE": {"on_each_member's_sign": {"agree": 2, "disagree": 0}, "on_each_pair's_order": {"agree": 1, "disagree": 0}}, "all methods": {"on_each_member's_sign": {"agree": 2, "disagree": 0}, "on_each_pair's_order": {"agree": 1, "disagree": 0}}, "rev-vdW-DF2 against r²SCAN+rVV10": {"on_each_member's_sign": {"agree": 2, "disagree": 0}, "on_each_pair's_order": {"agree": 1, "disagree": 0}, "mean_difference": -0.19, "mean_absolute_difference_as_percent_of_the_mean_size": 8.4, "mean_absolute_difference_in_changes_between_members_as_percent_of_their_mean_size": 35.9}, "RPBE against r²SCAN+rVV10": {"on_each_member's_sign": {"agree": 2, "disagree": 0}, "on_each_pair's_order": {"agree": 1, "disagree": 0}, "mean_difference": -0.4, "mean_absolute_difference_as_percent_of_the_mean_size": 14.6, "mean_absolute_difference_in_changes_between_members_as_percent_of_their_mean_size": 54.7}}}]}